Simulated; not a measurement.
{"property": "local vibrational modes of a defect", "host": "3C-SiC", "formula": "SiC", "defect": "B on a site of Si paired with B on a site of Si", "symbol": "B_Si–B_Si", "charge": "-1", "space_group_of_the_host": "F-43m", "series": ["Local modes of B on a site of Si paired with another defect, in 3C-SiC", "Local modes of B_Si–B_Si in 3C-SiC, by charge", "Local modes of B_Si–B_Si(-1) across hosts"], "method": "Every value is calculated by DFT, and not measured, in the plane-wave PAW program VASP 6.6.1, and is in the meta-GGA r²SCAN unless it's under another method's name. The cell has 90 sites, on the lattice of r²SCAN in our DFT code, with one mean-value k-point, a cutoff of 500 eV and the PAW files B_GW, C_GW_new and Si. Its charge has a uniform background, and its forces no correction for that. Each run began with a rough one in PBEsol, from neutral atoms, whose mismatch in charge can set off a BRMIX warning there. The form and spin that it starts from were the lowest at this charge in HSE06, in a search of many sites, shapes and spins in our DFT code, on an earlier build, in which this charge is stable for some Fermi levels. That leaves out states whose carrier spreads into the host's bands. Such a search misses a lower form in about 4% of cases. r²SCAN relaxed that start, and moved each light atom (B#1 and B#2) by ±0.02 Å along three axes. The other force constants began as the perfect supercell's in r²SCAN, with guessed springs for new bonds. Those that a local mode needs were then calculated, by further moves along it, until at least 95% of it lay along calculated moves. That analysis is by our own code. To compare methods, the screened hybrid HSE06 and the GGAs PBEsol and RPBE were each set to relax the defect in that cell, and to move it there along the highest of those modes, up to three (only the highest of a degenerate set), allowing for a small change in their shape. All keep that one lattice. Each method's own would change its values. There is no dispersion term, spin–orbit coupling, temperature or zero-point expansion of the lattice.", "lab_check": "For modes of heavier atoms, r²SCAN passed a check against 45 measured lines in semiconductors, with none in an oxide. It found no mode for one. Its harmonic values of the rest were 2.0% off on average and 9% at worst, and its changes between defects in one host were 8% off, with the right sign in 269 of the 270 that were over 3%. HSE06 was about 2% off, and PBEsol and RPBE 3 to 4% too low. Over both H and heavier atoms, 45 isotope shifts were 4.6% off. Most of the measured lines were read in abstracts, reviews and tables, and no mode in a gap of the host's bands was among them.", "known_error": "In 95 defects in oxides, nitrides and other crystals with wide gaps, a cell of about twice this size changed local modes by 0.5% on average and 2.6% at most, but for one that relaxed otherwise. A 2×2×2 k-mesh changed those of about 120 defects by 0.2% on average and 3% at most. Harder PAW files at 950 eV changed 115 defects' modes by 0.5% on average and 7% at most. Moving every atom changed three defects' by at most 0.2%. A mode near a band's edge can count as local in one cell and not in another, and one can be missed if it's weakly localised, above all in a gap, or if it lies mostly on a displaced neighbour. Under 1,000 cm⁻¹ HSE06's values, which come from its forces, are now and then rough. ", "definitions": "A local mode here lies outside the perfect crystal's phonon bands (over 1% above their top, or in a gap and 2.5% clear of them), and has at least 30% of its kinetic energy on the light atoms and their neighbours. The defect's other atoms may have modes of their own, which are given apart, and only where they were calculated and lie over 2% above the bands. The point group is that of the atoms within about 3 Å of the defect, to 0.05 Å. Modes that it makes degenerate are given as one, at their mean, since the cell's shape and its k-points can split them, and can lower the point group too. Wavenumbers are harmonic unless they're called anharmonic, and are for each element's commonest isotope. Whether a mode shows in infrared absorption or Raman scattering isn't calculated. A light atom's force constants and own wavenumbers are with every other atom held, along its three principal axes, and aren't lines of a spectrum. Its quartiles are those of the wavenumbers among which its kinetic energy along that axis is shared once all atoms move. Inside the host's bands these are rough, since they rest mostly on the perfect crystal's force constants, and are no sharp lines. A small v is a vacancy.", "notes": ["PBEsol has no values, as by our test it relaxed to another structure, or put the unpaired electrons elsewhere."], "structure_in_r²SCAN": {"shape": "One B lies 0.33 Å from a 4-fold site of Si, with 3 C at 1.66 to 1.67 Å. One B lies on a 4-fold site of Si, with 4 C at 1.67 to 1.81 Å. Those two atoms are 3.35 Å apart.", "point_group": "Cs", "atoms_Å": {"B#1": "0.000 0.000 0.000", "B#2": "0.184 2.368 2.370", "C#3": "-0.823 -0.826 1.183", "C#4": "-0.823 1.183 -0.825", "C#5": "1.185 -0.827 -0.828", "C#6": "1.281 1.474 1.476", "C#7": "-0.831 3.391 1.357", "C#8": "-0.830 1.353 3.394", "C#9": "1.231 3.408 3.410"}, "largest_force_left_eV/Å": 0.006}, "electrons_in_r²SCAN": {"net_spin_μB": 1, "moments_in_the_atoms'_spheres_μB": {"C#6": 0.34, "C#9": 0.06}, "least_gap_within_one_spin_at_the_k_point_eV": 1.63, "energies_of_other_net_spins_above_it_unrelaxed_eV": {"3 μB": 2.74}}, "top_of_the_host's_phonon_bands_in_r²SCAN": "965 cm⁻¹, from the force constants of a perfect cell of 216 sites. Those lack the long-range field of the longest longitudinal optical waves, which may lie higher, or in a gap. Without that field a gap among the optical bands can also close, and a mode in it then isn't listed.", "local_modes": [{"r²SCAN_wavenumber_cm⁻¹": 716, "degeneracy": 1, "lies": "in the gap between the host's phonon bands, from 644 to 743 cm⁻¹", "motion": "It's mostly a motion of other atoms, with under a tenth of its kinetic energy on B#1 and B#2.", "shares_of_its_kinetic_energy": {"C#4": 0.34, "C#3": 0.3, "B#1": 0.05}, "moves_for_a_longest_of_1": {"B#1": "0.03 -0.30 0.27", "B#2": "0.01 -0.05 0.05", "C#3": "0.75 0.39 0.42", "C#4": "-0.77 -0.46 -0.45", "C#5": "0.04 -0.06 0.18", "C#7": "0.05 0.06 -0.21", "C#8": "-0.08 0.19 -0.04"}, "changes_of_bonds_with_those_moves": {"B#1–C#4": 0.63, "B#1–C#3": -0.6, "B#2–C#7": 0.19, "B#2–C#8": -0.14}, "isotopes_in_r²SCAN": [{"change": "¹⁰B in place of ¹¹B at B#1 and B#2", "wavenumber_cm⁻¹": 718, "shift_cm⁻¹": 1.7}], "by_method_cm⁻¹": {"r²SCAN": 716, "HSE06": 721, "RPBE": 714}, "methods'_range_as_%_of_their_mean": 1.0}, {"r²SCAN_wavenumber_cm⁻¹": 711, "degeneracy": 1, "lies": "in the gap between the host's phonon bands, from 644 to 743 cm⁻¹", "motion": "It's mostly a motion of other atoms, with under a tenth of its kinetic energy on B#1 and B#2.", "shares_of_its_kinetic_energy": {"C#5": 0.47, "C#3": 0.07, "B#1": 0.06, "C#4": 0.04, "C#7": 0.03, "C#8": 0.03}, "moves_for_a_longest_of_1": {"B#1": "-0.24 0.16 0.20", "B#2": "-0.06 0.03 0.05", "C#3": "0.07 0.29 0.24", "C#4": "-0.01 0.17 0.23", "C#5": "-0.37 -0.64 -0.67", "C#7": "0.12 -0.12 0.19", "C#8": "0.07 0.19 -0.14", "C#9": "-0.05 -0.09 -0.07"}, "changes_of_bonds_with_those_moves": {"B#1–C#4": -0.12, "B#1–C#3": -0.19, "B#1–C#5": 0.74, "B#2–C#7": -0.27, "B#2–C#8": -0.28, "B#2–C#9": -0.13}, "isotopes_in_r²SCAN": [{"change": "¹⁰B in place of ¹¹B at B#1 and B#2", "wavenumber_cm⁻¹": 713, "shift_cm⁻¹": 1.9}, {"change": "¹³C in place of ¹²C at C#5", "wavenumber_cm⁻¹": 694, "shift_cm⁻¹": -17.4}], "by_method_cm⁻¹": {"r²SCAN": 711, "HSE06": 719, "RPBE": 711}, "methods'_range_as_%_of_their_mean": 1.2}, {"r²SCAN_wavenumber_cm⁻¹": 699, "degeneracy": 1, "lies": "in the gap between the host's phonon bands, from 644 to 743 cm⁻¹", "motion": "It's mostly a motion of other atoms, with under a tenth of its kinetic energy on B#1 and B#2.", "shares_of_its_kinetic_energy": {"C#7": 0.28, "C#8": 0.21, "B#2": 0.06, "C#9": 0.06, "C#5": 0.03, "C#3": 0.03, "C#4": 0.03}, "moves_for_a_longest_of_1": {"B#1": "-0.11 0.09 0.07", "B#2": "0.42 -0.23 -0.14", "C#3": "0.05 0.28 0.11", "C#4": "0.04 0.12 0.27", "C#5": "-0.17 -0.23 -0.20", "C#6": "0.08 -0.01 -0.02", "C#7": "-0.52 0.54 -0.66", "C#8": "-0.46 -0.56 0.47", "C#9": "0.32 0.24 0.27"}, "changes_of_bonds_with_those_moves": {"B#1–C#4": -0.15, "B#1–C#3": -0.14, "B#1–C#5": 0.25, "B#2–C#6": -0.4, "B#2–C#7": 1.29, "B#2–C#8": 1.05, "B#2–C#9": 0.45}, "isotopes_in_r²SCAN": [{"change": "¹⁰B in place of ¹¹B at B#1 and B#2", "wavenumber_cm⁻¹": 701, "shift_cm⁻¹": 2.5}], "by_method_cm⁻¹": {"r²SCAN": 699, "HSE06": 711, "RPBE": 706}, "methods'_range_as_%_of_their_mean": 1.7}, {"r²SCAN_wavenumber_cm⁻¹": 672, "degeneracy": 1, "lies": "in the gap between the host's phonon bands, from 644 to 743 cm⁻¹", "shares_of_its_kinetic_energy": {"C#8": 0.34, "C#7": 0.28, "B#2": 0.16}, "moves_for_a_longest_of_1": {"B#1": "0.01 -0.09 0.09", "B#2": "0.03 0.48 -0.52", "C#3": "0.11 0.06 0.10", "C#4": "-0.08 -0.09 -0.03", "C#7": "0.56 -0.50 0.51", "C#8": "-0.61 -0.56 0.55", "C#9": "0.02 0.07 -0.04"}, "changes_of_bonds_with_those_moves": {"B#1–C#4": 0.1, "B#1–C#3": -0.12, "B#2–C#7": -1.47, "B#2–C#8": 1.59}, "isotopes_in_r²SCAN": [{"change": "¹⁰B in place of ¹¹B at B#1 and B#2", "wavenumber_cm⁻¹": 679, "shift_cm⁻¹": 6.6}]}], "light_atoms_in_r²SCAN": [{"atom": "B#1", "neighbours_Å": {"C#4": 1.661, "C#3": 1.661, "C#5": 1.665}, "principal_axes": [{"axis": "-0.06 0.73 -0.68", "force_constant_eV/Å²": 20.9, "own_wavenumber_cm⁻¹": 719, "quartiles_cm⁻¹": [560, 720, 880]}, {"axis": "0.84 -0.34 -0.43", "force_constant_eV/Å²": 20.8, "own_wavenumber_cm⁻¹": 716, "quartiles_cm⁻¹": [580, 710, 870]}, {"axis": "-0.55 -0.59 -0.59", "force_constant_eV/Å²": 9.96, "own_wavenumber_cm⁻¹": 496, "quartiles_cm⁻¹": [350, 500, 540]}]}, {"atom": "B#2", "neighbours_Å": {"C#6": 1.673, "C#7": 1.762, "C#8": 1.763, "C#9": 1.806}, "principal_axes": [{"axis": "-0.77 0.46 0.44", "force_constant_eV/Å²": 19.1, "own_wavenumber_cm⁻¹": 686, "quartiles_cm⁻¹": [580, 650, 810]}, {"axis": "-0.01 -0.70 0.72", "force_constant_eV/Å²": 15.4, "own_wavenumber_cm⁻¹": 618, "quartiles_cm⁻¹": [540, 620, 670]}, {"axis": "0.63 0.55 0.54", "force_constant_eV/Å²": 11.7, "own_wavenumber_cm⁻¹": 538, "quartiles_cm⁻¹": [430, 550, 590]}]}], "bonds_by_method_Å": {"mean from B#1 to C#4, C#3 and C#5": {"r²SCAN": 1.662, "HSE06": 1.657, "RPBE": 1.681}, "B#2–C#6": {"r²SCAN": 1.673, "HSE06": 1.675, "RPBE": 1.688}}, "host_crystal": {"primitive_cell_Å": ["2.1783 -2.1783 0.0000", "-2.1783 0.0000 -2.1783", "2.1783 2.1783 0.0000"], "supercell_matrices": {"90 sites": [[1, 2, 4], [-1, 3, 1], [-4, -3, -2]]}}, "run_times": ["r²SCAN relaxation, force constants and local modes, in VASP, in the small cell (90 atoms): 6,509 s on 16 vCPUs (Intel Xeon).", "HSE06 relaxation and displacements, in VASP, in the small cell (90 atoms): 1,651 s on 32 vCPUs (AMD EPYC).", "PBEsol relaxation and displacements, in VASP, in the small cell (90 atoms): 690 s on 16 vCPUs (AMD EPYC).", "RPBE relaxation and displacements, in VASP, in the small cell (90 atoms): 543 s on 16 vCPUs (Intel Xeon).", "r²SCAN single point at another spin, in VASP, in the small cell (90 atoms): 77 s on 16 vCPUs (AMD EPYC)."]}